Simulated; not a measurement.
{"subject": "Diffusion of H along the coincidence interface of Rh(111) with N-terminated TiN(111)", "series": ["Solutes and the host's own atoms diffusing along the coincidence interface of Rh(111) with N-terminated TiN(111), in which the moving element changes", "Diffusion of H along interfaces of Rh (fcc), in which the liner or cap changes"], "method": "Plane-wave PAW r²SCAN, at a cutoff of 510 eV, with no spin–orbit coupling, zero-point energy, tunnelling or entropy. The periodic cell has 187 sites and one defect, 10.7 Å from its images. Its size is fixed, as are the atoms at its second interface, 12.7 Å away through the Rh and 9.0 Å on the other side. The perfect crystal's cell has 108 sites, and meshes that are about as dense. A learned potential proposed the defect's forms and the hops between them, some of several atoms at once, from 4.5 Å into the Rh, where heights are negative, to 1.0 Å beyond the interface. The guest wasn't tried on the sites of the TiN or inside that, where it may lie lower. An optimiser of ours then relaxed on r²SCAN's forces the forms that might be lowest, and the forms and saddles of the lowest routes, aiming at 0.03 eV/Å, on 4 k-points and with a Gaussian smearing of 0.25 eV. Those runs had no spin. Hops in which atoms pass from site to site in a ring round the cell were left out. Each relaxed hop was traced from end to end, in steps that move no atom by more than about 0.7 Å, so a short one may have no points but its ends and its top. No frequencies were calculated. Each energy is a single point on 25 k-points, with a search for lower electronic states, extrapolated from a smearing of 0.15 eV. There the program solves a few k-points and interpolates to the rest, and the search's trials take a coarser mesh. The other methods are such single points on r²SCAN's deciding structures, on 25 k-points, scaled to their own volume of Rh: PBEsol (480 eV, lengths × 0.9943) and RPBE (480 eV, lengths × 1.0142). Lengths, charges and moments are r²SCAN's. A route is a chain of hops that carries H on without end, at least partly along the named direction, and its migration barrier is its highest point over that defect's lowest form. Each activation energy counts from the lowest state in its own cell, so where the interface binds the mover it can have a higher one than the crystal and still carry more. An activation energy adds the cost of forming that defect from the lowest state of H in the same cell, with the host's atoms taken from or given to the perfect crystal. H was made to travel only as an interstitial.", "known_errors": "In random cases without a gap, a second search, twice as hard and on another potential, changed the easiest direction's value by 0.03 eV on average (2% of the mean value), and by over 0.1 eV in 4 of 32, and the other direction's by 0.02 eV on average (1% of the mean value), and by over 0.1 eV in 3 of 32. In tests, mostly of metals' grain boundaries, a new search in a cell of about twice the area changed the easiest direction's value by 0.15 eV on average (8% of the mean value), and by over 0.1 eV in 7 of 12, and the other direction's by 0.13 eV on average (6% of the mean value), and by over 0.1 eV in 3 of 11. One ordered boundary or interface at 0 K isn't a real one, which is more disordered and has many routes.", "lab_check": "This sort missed its lab check, of activation energies along wires' interfaces. Differences between liners or caps were off by 0.39 eV, or 128% of their measured size. Real liners and caps are often amorphous, and ours are crystals.", "clean_interface": {"method": "r²SCAN", "surface_cells_of_wire_and_partner": [16, 13], "angle_between_their_shortest_lattice_vectors_deg": 13.9, "wire_strain_percent": 0, "partner_principal_strains_percent": [-0.4, -0.4], "wire_thickness_A": 12.7, "partner_thickness_A": 8.9, "wire_atoms_in_a_full_layer": 16, "wire_atoms_added_at_the_interface": 0, "wires_outer_layers": [{"atoms": 16, "spacing_from_the_partners_first_layer_A": 1.83}], "pairs_across_the_interface": {"Rh-N": {"shortest_A": 1.98, "within_2.56_A": {"pairs_per_nm2": 19.0, "mean_A": 2.12}}, "Rh-Ti": {"shortest_A": 2.86, "within_3.62_A": {"pairs_per_nm2": 33.0, "mean_A": 3.22}}}, "work_of_separation_J_m2": 2.13, "work_of_parting_one_layer_within_the_wire_J_m2": 4.41, "found_by": "learned potentials' searches over translations and the number of the wire's atoms, with the lowest forms relaxed in r²SCAN. The orientation and termination were chosen, and the interface was kept sharp."}, "in_the_perfect_crystal": [{"defect": "H on a site", "searched": {"PET-MAD": {"starts": 5, "forms": 1}, "r²SCAN": {"forms": 1}}, "forms": [{"form": "A", "H": {"neighbours_A": {"Rh": [1.81, 1.81, 1.81]}, "next_atom_beyond_those_A": 2.94, "Voronoi_volume_A3": 12.0, "from_the_nearest_Rh_site_A": 1.25, "Bader_charge_e": -0.11}, "over_the_lowest_form_eV": {"r²SCAN": 0.0}}], "lowest_form_over_the_lowest_state_of_H_here_eV": {"r²SCAN": 1.33, "PBEsol": 1.6, "RPBE": 1.29}}, {"defect": "H as an interstitial", "searched": {"PET-MAD": {"starts": 23, "forms": 2, "paths": 8}, "r²SCAN": {"forms": 2, "paths": 1}}, "forms": [{"form": "A", "H": {"neighbours_A": {"Rh": [1.94, 1.94, 1.94, 1.94, 1.94, 1.94]}, "next_atom_beyond_those_A": 3.3, "Voronoi_volume_A3": 7.3, "Bader_charge_e": -0.1}, "over_the_lowest_form_eV": {"r²SCAN": 0.0}}, {"form": "B", "H": {"neighbours_A": {"Rh": [1.74, 1.74, 1.74, 1.74]}, "next_atom_beyond_those_A": 3.16, "Voronoi_volume_A3": 8.3, "Bader_charge_e": -0.18}, "over_the_lowest_form_eV": {"r²SCAN": 0.24}}], "lowest_form_over_the_lowest_state_of_H_here_eV": {"r²SCAN": 0.0, "PBEsol": 0.0, "RPBE": 0.0}, "main_hops": [{"hop": 1, "between_forms": ["A", "B"], "atoms_that_move_A": [["H", 1.64]], "H_at_the_top": {"neighbours_A": {"Rh": [1.67, 1.67, 1.68]}, "next_atom_beyond_those_A": 2.21, "Voronoi_volume_A3": 8.2, "Bader_charge_e": -0.14}, "top_over_its_two_ends_eV": {"r²SCAN": [0.38, 0.14]}, "top_over_the_lowest_form_eV": {"r²SCAN": 0.38}}], "lowest_route_in_any_direction": {"hops_in_a_repeat": 2, "repeat_A": 2.69, "highest_hop": 1, "migration_barrier_eV": {"r²SCAN": 0.38, "PBEsol": 0.49, "RPBE": 0.37}}}], "at_the_interface": [{"defect": "H on a site", "searched": {"PET-MAD": {"starts": 28, "forms": 14}, "r²SCAN": {"forms": 2}}, "forms": [{"form": "A", "H": {"height_A": -1.75, "neighbours_A": {"Rh": [1.8, 1.85, 2.0, 2.11, 2.37]}, "next_atom_beyond_those_A": 2.77, "Voronoi_volume_A3": 10.9, "from_the_nearest_Rh_site_A": 1.33, "Bader_charge_e": -0.08}, "over_the_lowest_form_eV": {"r²SCAN": 0.0}}], "lowest_form_over_the_lowest_state_of_H_here_eV": {"r²SCAN": 0.03, "PBEsol": 0.26, "RPBE": 0.0}}, {"defect": "H as an interstitial", "searched": {"PET-MAD": {"starts": 169, "forms": 49, "paths": 680}, "r²SCAN": {"forms": 15, "paths": 6, "further_tops_looked_at": 11}}, "forms": [{"form": "A", "H": {"height_A": -1.96, "neighbours_A": {"Rh": [1.87, 1.88, 1.94, 1.95, 2.0, 2.08]}, "next_atom_beyond_those_A": 2.87, "Voronoi_volume_A3": 7.4, "Bader_charge_e": -0.11}, "over_the_lowest_form_eV": {"r²SCAN": 0.0}}, {"form": "B", "H": {"height_A": -1.92, "neighbours_A": {"Rh": [1.86, 1.88, 1.92, 1.95, 2.0, 2.1]}, "next_atom_beyond_those_A": 3.06, "Voronoi_volume_A3": 7.4, "Bader_charge_e": -0.1}, "over_the_lowest_form_eV": {"r²SCAN": 0.02}}, {"form": "C", "H": {"height_A": -1.95, "neighbours_A": {"Rh": [1.84, 1.94, 1.95, 1.96, 1.97, 1.98]}, "next_atom_beyond_those_A": 3.03, "Voronoi_volume_A3": 7.3, "Bader_charge_e": -0.08}, "over_the_lowest_form_eV": {"r²SCAN": 0.02}}, {"form": "D", "H": {"height_A": -2.39, "neighbours_A": {"Rh": [1.73, 1.77, 1.78, 1.78]}, "next_atom_beyond_those_A": 2.97, "Voronoi_volume_A3": 8.5, "Bader_charge_e": -0.18}, "over_the_lowest_form_eV": {"r²SCAN": 0.16}}, {"form": "E", "H": {"height_A": -2.44, "neighbours_A": {"Rh": [1.73, 1.74, 1.77, 1.79]}, "next_atom_beyond_those_A": 3.02, "Voronoi_volume_A3": 8.5, "Bader_charge_e": -0.19}, "over_the_lowest_form_eV": {"r²SCAN": 0.17}}, {"form": "F", "H": {"height_A": -1.43, "neighbours_A": {"Rh": [1.73, 1.73, 1.73, 1.78]}, "next_atom_beyond_those_A": 2.87, "Voronoi_volume_A3": 8.3, "Bader_charge_e": -0.15}, "over_the_lowest_form_eV": {"r²SCAN": 0.22}}], "lowest_form_over_the_lowest_state_of_H_here_eV": {"r²SCAN": 0.0, "PBEsol": 0.0, "RPBE": 0.02}, "main_hops": [{"hop": 1, "between_forms": ["E", "B"], "atoms_that_move_A": [["H", 1.49]], "H_at_the_top": {"height_A": -2.26, "neighbours_A": {"Rh": [1.69, 1.69, 1.71]}, "next_atom_beyond_those_A": 2.24, "Voronoi_volume_A3": 8.3, "Bader_charge_e": -0.16}, "top_over_its_two_ends_eV": {"r²SCAN": [0.1, 0.25]}, "top_over_the_lowest_form_eV": {"r²SCAN": 0.27}}, {"hop": 2, "between_forms": ["D", "B"], "atoms_that_move_A": [["H", 1.67]], "H_at_the_top": {"height_A": -2.21, "neighbours_A": {"Rh": [1.67, 1.71, 1.73]}, "next_atom_beyond_those_A": 2.28, "Voronoi_volume_A3": 8.4, "Bader_charge_e": -0.13}, "top_over_its_two_ends_eV": {"r²SCAN": [0.13, 0.27]}, "top_over_the_lowest_form_eV": {"r²SCAN": 0.28}}, {"hop": 3, "between_forms": ["E", "C"], "atoms_that_move_A": [["H", 1.65]], "H_at_the_top": {"height_A": -2.25, "neighbours_A": {"Rh": [1.65, 1.7, 1.72]}, "next_atom_beyond_those_A": 2.25, "Voronoi_volume_A3": 8.3, "Bader_charge_e": -0.12}, "top_over_its_two_ends_eV": {"r²SCAN": [0.14, 0.29]}, "top_over_the_lowest_form_eV": {"r²SCAN": 0.31}}, {"hop": 4, "between_forms": ["A", "F"], "atoms_that_move_A": [["H", 1.76]], "H_at_the_top": {"height_A": -1.61, "neighbours_A": {"Rh": [1.65, 1.69, 1.71]}, "next_atom_beyond_those_A": 2.19, "Voronoi_volume_A3": 8.2, "Bader_charge_e": -0.11}, "top_over_its_two_ends_eV": {"r²SCAN": [0.32, 0.1]}, "top_over_the_lowest_form_eV": {"r²SCAN": 0.32}}], "lowest_route_along_[-101]": {"hops_in_a_repeat": 8, "repeat_A": {"[-101]": 5.37, "[1-21]": 9.31}, "highest_hop": 4, "migration_barrier_eV": {"r²SCAN": 0.32, "PBEsol": 0.41, "RPBE": 0.31}}, "lowest_route_along_[1-21]": {"hops_in_a_repeat": 8, "repeat_A": {"[-101]": 5.37, "[1-21]": 9.31}, "highest_hop": 4, "migration_barrier_eV": {"r²SCAN": 0.32, "PBEsol": 0.41, "RPBE": 0.31}}}], "result": {"in the perfect crystal": {"carried_in_r²SCAN_by": "H as an interstitial", "activation_energy_eV": {"r²SCAN": 0.38, "PBEsol": 0.49, "RPBE": 0.37}}, "along [-101]": {"carried_in_r²SCAN_by": "H as an interstitial", "activation_energy_eV": {"r²SCAN": 0.32, "PBEsol": 0.41, "RPBE": 0.33}}, "along [1-21]": {"carried_in_r²SCAN_by": "H as an interstitial", "activation_energy_eV": {"r²SCAN": 0.32, "PBEsol": 0.41, "RPBE": 0.33}}, "segregation_energy_eV_negative_if_bound": {"r²SCAN": -0.03, "PBEsol": -0.01, "RPBE": -0.04}, "easiest_top_over_the_lowest_state_in_the_perfect_crystal_eV": {"r²SCAN": 0.29, "PBEsol": 0.4, "RPBE": 0.29}, "easiest_direction_less_the_perfect_crystal_eV": {"r²SCAN": -0.05, "PBEsol": -0.08, "RPBE": -0.04}, "agreement": "In PBEsol the activation energy is lower along the interface. In r²SCAN and RPBE the difference is within 0.05 eV of zero. They span 0.04 eV, or 50% of the largest.", "with_the_segregation_energy_counted": {"about": "That difference plus the segregation energy is the change in the activation energy of the flux of H, while it's dilute and in equilibrium with the perfect crystal. A strongly bound one soon fills its sites, and then gains less.", "easiest_direction_less_the_perfect_crystal_eV": {"r²SCAN": -0.08, "PBEsol": -0.09, "RPBE": -0.08}, "agreement": "The methods agree on the sign. In r²SCAN, PBEsol and RPBE that flux has a lower activation energy along the interface. They span 0.01 eV, or 11% of the largest."}, "log10_rates": {"about": "The common logarithm of (kT/h) exp(−E/kT), per second, with that activation energy as E. The prefactor is assumed, and entropies and correlation are left out, so it may be off by a few powers of ten.", "at_100_C": {"easiest direction": {"r²SCAN": 8.6, "PBEsol": 7.4, "RPBE": 8.4, "spread": 1.2}, "perfect crystal": {"r²SCAN": 7.8, "PBEsol": 6.3, "RPBE": 7.9, "spread": 1.6}}, "at_400_C": {"easiest direction": {"r²SCAN": 10.8, "PBEsol": 10.1, "RPBE": 10.7, "spread": 0.7}, "perfect crystal": {"r²SCAN": 10.3, "PBEsol": 9.5, "RPBE": 10.4, "spread": 0.9}}}}, "structures": {"of": "H as an interstitial, at the interface, relaxed in r²SCAN", "cell_A": [[10.7495, 0.0, 0.0], [-5.3747, 9.3093, 0.0], [-5.3747, 3.1031, 21.6533]], "interface_at_z_A": 10.83, "symbols": "Rh Rh Rh Rh Rh Rh Rh Rh Rh Rh Rh Rh Rh Rh Rh Rh Ti Ti Ti Ti Ti Ti Ti Ti Ti Ti Ti Ti Ti N N N N N N N N N N N N N Rh Rh Rh Rh Rh Rh Rh Rh Rh Rh Rh Rh Rh Rh Rh Rh Rh Rh Rh Rh Rh Rh Rh Rh Rh Rh Rh Rh Rh Rh Rh Rh Rh Rh Rh Rh Rh Rh Rh Rh Rh Rh Rh Rh Rh Rh Rh Rh Rh Rh Rh Rh Rh Rh Rh Rh Rh Rh Rh Rh Rh Rh Rh Rh Rh Rh Rh Rh Rh Rh Rh Rh Rh Rh Rh Rh Rh Rh Rh Rh N N N N N N N N N N N N N Ti Ti Ti Ti Ti Ti Ti Ti Ti Ti Ti Ti Ti N N N N N N N N N N N N N Ti Ti Ti Ti Ti Ti Ti Ti Ti Ti Ti Ti Ti N N N N N N N N N N N N N H", "lowest_form_A": [[-5.03, 3.46, 20.6], [-6.44, 5.83, 20.63], [-7.84, 8.12, 20.63], [-9.17, 10.39, 20.6], [-2.36, 3.34, 20.6], [-3.79, 5.76, 20.55], [-5.13, 8.16, 20.62], [-6.36, 10.42, 20.55], [0.4, 3.37, 20.63], [-1.06, 5.63, 20.63], [-2.45, 7.96, 20.62], [-3.61, 10.38, 20.62], [3.08, 3.44, 20.63], [1.65, 5.73, 20.65], [0.23, 7.99, 20.63], [-1.03, 10.32, 20.55], [-1.63, 6.72, 17.83], [-3.73, 8.83, 17.93], [-4.52, 5.94, 17.79], [-5.84, 10.97, 17.79], [-6.61, 8.07, 17.83], [3.3, 5.22, 17.79], [-2.48, 3.81, 17.78], [-8.7, 10.27, 17.78], [1.26, 7.42, 17.79], [0.38, 4.55, 17.79], [5.37, 3.11, 17.78], [-0.82, 9.6, 17.79], [-2.95, 11.71, 17.83], [-3.28, 7.12, 18.84], [-5.44, 9.3, 18.84], [-6.2, 6.38, 18.72], [-7.46, 11.47, 18.85], [2.49, 8.59, 18.72], [1.65, 5.73, 18.67], [-4.15, 4.29, 18.85], [0.42, 10.74, 18.85], [-0.37, 7.92, 18.72], [-1.25, 5.03, 18.72], [3.7, 3.57, 18.72], [-2.47, 10.08, 18.84], [0.76, 2.89, 18.72], [-3.73, 8.84, 1.16], [0.29, 1.86, 1.14], [-1.06, 4.21, 1.15], [-2.4, 6.53, 1.14], [-1.03, 8.84, 1.14], [2.97, 1.83, 1.14], [1.61, 4.16, 1.13], [0.31, 6.55, 1.13], [1.69, 8.84, 1.15], [5.68, 1.85, 1.16], [4.32, 4.14, 1.15], [3.02, 6.48, 1.13], [4.36, 8.83, 1.14], [8.37, 1.86, 1.16], [7.01, 4.18, 1.16], [5.68, 6.49, 1.14], [-2.38, 8.06, 3.32], [1.65, 1.08, 3.32], [0.31, 3.41, 3.32], [-1.04, 5.74, 3.34], [0.3, 8.06, 3.32], [4.33, 1.08, 3.33], [2.98, 3.41, 3.34], [1.65, 5.73, 3.33], [2.99, 8.05, 3.34], [7.02, 1.07, 3.34], [5.67, 3.41, 3.34], [4.33, 5.74, 3.33], [-5.07, 8.06, 3.32], [-1.04, 1.07, 3.33], [-2.38, 3.41, 3.34], [-3.72, 5.74, 3.33], [-1.04, 7.29, 5.53], [-2.38, 9.61, 5.53], [1.65, 2.62, 5.52], [0.3, 4.95, 5.52], [1.64, 7.29, 5.52], [0.3, 9.62, 5.52], [4.34, 2.63, 5.53], [3.0, 4.96, 5.52], [4.34, 7.28, 5.53], [2.99, 9.62, 5.53], [7.02, 2.63, 5.53], [5.69, 4.96, 5.52], [-3.73, 7.28, 5.53], [-5.07, 9.61, 5.52], [-1.04, 2.62, 5.52], [-2.39, 4.96, 5.53], [0.3, 6.5, 7.7], [-1.07, 8.84, 7.73], [3.0, 1.88, 7.72], [1.66, 4.19, 7.71], [2.98, 6.51, 7.71], [1.61, 8.83, 7.71], [5.65, 1.88, 7.73], [4.35, 4.22, 7.71], [5.69, 6.52, 7.73], [4.3, 8.81, 7.71], [8.35, 1.82, 7.73], [-3.69, 4.2, 7.73], [-2.37, 6.5, 7.72], [-3.71, 8.82, 7.69], [0.32, 1.86, 7.7], [-1.02, 4.16, 7.71], [1.65, 5.73, 9.87], [0.21, 8.02, 9.9], [-1.03, 10.46, 9.95], [3.06, 3.47, 9.89], [4.34, 5.83, 9.89], [2.88, 8.08, 9.9], [1.53, 10.4, 9.9], [5.74, 3.51, 9.9], [-3.67, 5.71, 9.96], [-5.1, 8.11, 9.96], [-6.5, 10.37, 10.03], [-2.34, 3.32, 9.88], [-1.02, 5.64, 9.89], [-2.42, 8.0, 9.92], [-3.63, 10.39, 9.95], [0.38, 3.36, 9.9], [-2.02, 2.16, 11.68], [-4.18, 4.34, 11.68], [0.38, 10.69, 11.68], [4.55, 6.43, 11.8], [3.66, 3.54, 11.8], [-2.5, 10.02, 11.68], [2.53, 8.57, 11.81], [1.65, 5.73, 11.85], [0.8, 2.87, 11.8], [-5.38, 9.3, 11.7], [-0.41, 7.9, 11.8], [-1.25, 5.08, 11.8], [-3.31, 7.17, 11.67], [-0.85, 3.39, 12.69], [-2.94, 5.52, 12.73], [7.02, 2.63, 12.6], [-4.97, 7.64, 12.75], [4.92, 4.74, 12.69], [4.12, 1.86, 12.73], [-6.99, 9.8, 12.75], [2.91, 6.91, 12.73], [2.03, 4.04, 12.73], [-4.14, 10.5, 12.75], [0.87, 9.06, 12.69], [-0.01, 6.24, 12.73], [-2.08, 8.35, 12.74], [-2.5, 3.82, 14.02], [-4.55, 5.98, 14.06], [5.37, 3.1, 14.02], [-6.61, 8.12, 14.08], [3.3, 5.25, 14.09], [2.47, 2.38, 14.07], [2.06, 10.27, 14.03], [1.23, 7.4, 14.09], [0.4, 4.54, 14.09], [-5.79, 10.97, 14.06], [-0.84, 9.55, 14.06], [-1.67, 6.69, 14.07], [-3.73, 8.83, 14.07], [-1.27, 5.03, 15.26], [-3.31, 7.18, 15.29], [-4.15, 4.28, 15.23], [-5.37, 9.3, 15.3], [-6.18, 6.43, 15.26], [3.72, 3.55, 15.26], [-7.46, 11.47, 15.24], [2.49, 8.61, 15.26], [1.64, 5.73, 15.26], [0.8, 2.85, 15.27], [0.42, 10.75, 15.23], [-0.43, 7.91, 15.26], [-2.5, 10.02, 15.29], [-2.91, 5.48, 16.47], [-4.96, 7.64, 16.5], [4.96, 4.77, 16.45], [-7.04, 9.8, 16.47], [2.89, 6.92, 16.44], [2.06, 4.06, 16.44], [-3.73, 2.63, 16.46], [0.82, 9.08, 16.45], [-0.01, 6.21, 16.43], [-0.85, 3.34, 16.45], [-1.24, 11.22, 16.47], [-2.08, 8.36, 16.5], [-4.14, 10.5, 16.5], [0.2, 0.4, 8.87]], "top_of_the_easiest_route_A": [[-5.03, 3.46, 20.6], [-6.44, 5.83, 20.63], [-7.84, 8.12, 20.63], [-9.17, 10.39, 20.6], [-2.36, 3.34, 20.6], [-3.79, 5.76, 20.55], [-5.13, 8.16, 20.62], [-6.36, 10.42, 20.55], [0.4, 3.37, 20.63], [-1.06, 5.63, 20.63], [-2.45, 7.96, 20.62], [-3.61, 10.38, 20.62], [3.08, 3.44, 20.63], [1.65, 5.73, 20.65], [0.23, 7.99, 20.63], [-1.03, 10.32, 20.55], [-1.63, 6.72, 17.83], [-3.73, 8.83, 17.93], [-4.52, 5.94, 17.79], [-5.84, 10.97, 17.79], [-6.61, 8.07, 17.83], [3.3, 5.22, 17.79], [-2.48, 3.81, 17.78], [-8.7, 10.27, 17.78], [1.26, 7.42, 17.79], [0.38, 4.55, 17.79], [5.37, 3.11, 17.78], [-0.82, 9.6, 17.79], [-2.95, 11.71, 17.83], [-3.28, 7.12, 18.84], [-5.44, 9.3, 18.84], [-6.2, 6.38, 18.72], [-7.46, 11.47, 18.85], [2.49, 8.59, 18.72], [1.65, 5.73, 18.67], [-4.15, 4.29, 18.85], [0.42, 10.74, 18.85], [-0.37, 7.92, 18.72], [-1.25, 5.03, 18.72], [3.7, 3.57, 18.72], [-2.47, 10.08, 18.84], [0.76, 2.89, 18.72], [-3.73, 8.83, 1.15], [0.29, 1.86, 1.14], [-1.06, 4.21, 1.15], [-2.4, 6.53, 1.13], [-1.03, 8.84, 1.14], [2.97, 1.82, 1.14], [1.61, 4.16, 1.13], [0.31, 6.54, 1.13], [1.69, 8.84, 1.15], [5.68, 1.84, 1.16], [4.32, 4.14, 1.15], [3.02, 6.48, 1.13], [4.36, 8.83, 1.14], [8.37, 1.86, 1.16], [7.01, 4.17, 1.16], [5.68, 6.48, 1.14], [-2.38, 8.06, 3.32], [1.64, 1.07, 3.32], [0.31, 3.4, 3.32], [-1.04, 5.73, 3.34], [0.3, 8.05, 3.32], [4.33, 1.07, 3.33], [2.98, 3.4, 3.34], [1.65, 5.73, 3.33], [2.99, 8.05, 3.34], [7.02, 1.06, 3.34], [5.67, 3.4, 3.34], [4.33, 5.73, 3.32], [-5.07, 8.05, 3.32], [-1.04, 1.07, 3.33], [-2.38, 3.4, 3.34], [-3.72, 5.73, 3.33], [-1.04, 7.28, 5.52], [-2.38, 9.61, 5.51], [1.64, 2.62, 5.53], [0.3, 4.94, 5.52], [1.64, 7.28, 5.52], [0.3, 9.61, 5.52], [4.34, 2.62, 5.53], [2.99, 4.95, 5.52], [4.34, 7.27, 5.53], [2.99, 9.61, 5.54], [7.02, 2.62, 5.53], [5.68, 4.94, 5.52], [-3.73, 7.26, 5.51], [-5.08, 9.6, 5.52], [-1.04, 2.62, 5.52], [-2.39, 4.94, 5.53], [0.3, 6.5, 7.7], [-1.06, 8.83, 7.72], [2.99, 1.86, 7.72], [1.65, 4.18, 7.7], [2.98, 6.5, 7.7], [1.61, 8.82, 7.71], [5.65, 1.87, 7.72], [4.34, 4.21, 7.7], [5.69, 6.52, 7.73], [4.32, 8.82, 7.73], [8.36, 1.8, 7.73], [-3.69, 4.19, 7.73], [-2.37, 6.49, 7.72], [-3.69, 8.81, 7.6], [0.32, 1.82, 7.73], [-1.02, 4.14, 7.71], [1.63, 5.73, 9.87], [0.2, 8.02, 9.89], [-1.03, 10.45, 9.94], [3.06, 3.46, 9.89], [4.32, 5.78, 9.89], [2.87, 8.08, 9.89], [1.53, 10.39, 9.9], [5.73, 3.49, 9.88], [-3.68, 5.68, 9.96], [-5.19, 8.05, 10.05], [-6.49, 10.35, 9.95], [-2.34, 3.3, 9.89], [-1.04, 5.64, 9.89], [-2.43, 7.99, 9.92], [-3.64, 10.46, 10.02], [0.36, 3.36, 9.9], [-2.02, 2.16, 11.68], [-4.18, 4.35, 11.68], [0.39, 10.7, 11.68], [4.55, 6.44, 11.79], [3.66, 3.55, 11.8], [-2.5, 10.03, 11.71], [2.53, 8.57, 11.8], [1.65, 5.73, 11.85], [0.8, 2.87, 11.8], [-5.38, 9.31, 11.71], [-0.41, 7.9, 11.8], [-1.25, 5.08, 11.8], [-3.32, 7.18, 11.68], [-0.85, 3.4, 12.69], [-2.94, 5.53, 12.73], [7.02, 2.64, 12.59], [-4.97, 7.65, 12.78], [4.92, 4.75, 12.68], [4.12, 1.87, 12.74], [-6.99, 9.81, 12.74], [2.91, 6.91, 12.73], [2.03, 4.05, 12.73], [-4.14, 10.51, 12.77], [0.87, 9.07, 12.69], [-0.01, 6.24, 12.73], [-2.08, 8.35, 12.74], [-2.5, 3.82, 14.02], [-4.55, 5.98, 14.06], [5.38, 3.11, 14.02], [-6.61, 8.12, 14.08], [3.3, 5.25, 14.08], [2.47, 2.38, 14.08], [2.06, 10.28, 14.03], [1.23, 7.41, 14.09], [0.4, 4.54, 14.09], [-5.8, 10.98, 14.07], [-0.84, 9.55, 14.06], [-1.67, 6.7, 14.07], [-3.73, 8.84, 14.08], [-1.27, 5.03, 15.26], [-3.31, 7.18, 15.3], [-4.15, 4.29, 15.23], [-5.37, 9.3, 15.3], [-6.19, 6.44, 15.27], [3.72, 3.56, 15.26], [-7.46, 11.48, 15.24], [2.5, 8.61, 15.26], [1.64, 5.73, 15.26], [0.8, 2.85, 15.27], [0.42, 10.75, 15.23], [-0.42, 7.91, 15.26], [-2.5, 10.03, 15.3], [-2.91, 5.48, 16.47], [-4.96, 7.64, 16.5], [4.96, 4.77, 16.45], [-7.04, 9.8, 16.47], [2.89, 6.93, 16.44], [2.06, 4.06, 16.44], [-3.73, 2.63, 16.46], [0.82, 9.09, 16.45], [-0.01, 6.21, 16.43], [-0.85, 3.34, 16.45], [-1.24, 11.22, 16.47], [-2.08, 8.36, 16.5], [-4.14, 10.5, 16.5], [1.17, -0.23, 9.21]]}, "run_times": ["search for forms and paths on the learned potential PET-MAD, 14 runs (108 to 188 atoms): 3 to 1,219 s each on 8 vCPUs (AMD EPYC, Intel Xeon).", "search for forms and paths on the learned potential PET-MAD (188 atoms): 6,236 s on 16 vCPUs (Intel Xeon).", "r²SCAN relaxations of forms, paths and saddles in the DFT code, 27 runs (187 to 188 atoms): 132 to 1,811 s each on 16 vCPUs (AMD EPYC, Intel Xeon).", "r²SCAN single point, with a search for lower electronic states, in the DFT code, 12 runs (108 to 188 atoms): 38 to 141 s each on one H100.", "PBEsol stresses of the perfect crystal, for its lattice, in the DFT code (1 atoms): 6 s on 16 vCPUs (AMD EPYC).", "PBEsol single point, with a search for lower electronic states, in the DFT code, 8 runs (108 to 188 atoms): 21 to 57 s each on one H100.", "RPBE stresses of the perfect crystal, for its lattice, in the DFT code (1 atoms): 5 s on 16 vCPUs (AMD EPYC).", "RPBE single point, with a search for lower electronic states, in the DFT code, 8 runs (108 to 188 atoms): 22 to 59 s each on one H100.", "r²SCAN single point, with a search for lower electronic states, in the DFT code (187 atoms): 118 s on one H200.", "PBEsol single point, with a search for lower electronic states, in the DFT code, 2 runs (108 to 187 atoms): 21 to 64 s each on one H200.", "RPBE single point, with a search for lower electronic states, in the DFT code, 2 runs (108 to 187 atoms): 22 to 79 s each on one H200.", "r²SCAN relaxations of forms, paths and saddles in the DFT code, 4 runs (108 to 109 atoms): 392 to 655 s each on 8 vCPUs (Intel Xeon).", "r²SCAN single point, with a search for lower electronic states, in the DFT code, 4 runs (108 to 109 atoms): 302 to 1,142 s each on 16 vCPUs (AMD EPYC 9R45, Intel Xeon)."]}